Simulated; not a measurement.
{"property": "nucleation of a metal on a surface: a small cluster, flat against heaped", "metal": "Pt", "atoms": 6, "substrate": "bare cubic TaN(100), distorted", "series": ["Pt clusters on bare cubic TaN(100), distorted, by the number of atoms", "Clusters of 6 atoms on bare cubic TaN(100), distorted, by the metal", "Clusters of 6 Pt atoms, by the substrate"], "slab": "The slab was cut from the bulk crystal, with 3 atomic layers. The lowest is held at the bulk's places. Its cell has 96 atoms. Real cubic TaN has vacancies. This perfect, thin slab distorts, which in r²SCAN+rVV10 lifts one top N in four and lowers the energy by about 0.17 eV for each top Ta. That pattern is this cell's, not a measured one, and another functional or an adsorbate can change it. ", "method": "Plane-wave PAW DFT, with a dipole correction, a 3×3 k-mesh and 0.15 eV of Gaussian smearing, from which the energies are extrapolated to none. PBEsol (cutoff 510 eV) chose the structures. r²SCAN+rVV10 (570 eV) and RPBE (510 eV) relaxed those again wherever they give a value, with no wider search. All are on r²SCAN+rVV10's lattice. In the DFT code each final energy had a search for lower electronic states with collinear spins, which doesn't try every magnetic order. There is no spin–orbit, zero-point or thermal term, and no vibrations were calculated. The free atom is in each method's lowest state, which needn't be the real atom's.", "search": "The learned potentials PET-MAD-S v1.6.0 and PET-OMat-S v1.0.0 (with D3) and a third one relaxed 550 random, grown and altered starts, and any that split or came within 4.3 Å of its periodic image was dropped. PBEsol at 450 eV on a 2×2 k-mesh shifted off Γ began to relax 24 of their low structures, and went on with 9, of which 3 had the full settings. A potential also chose some of the relaxations' steps, but every structure here ends on DFT's own forces (at most 0.06 eV/Å, or 0.08 in the other relaxed methods). In r²SCAN+rVV10 the lone adatom is a lower one, at another site or spin than the one that is printed, from a separate search for its diffusion in the same cell. The clusters had no such search, so that is left out of the agreement on the binding's sign.", "definitions": "A cluster is heaped if an atom sits on top of others, or stands over 1.2 Å above one and clearly further from the slab, so an upright one counts. Any other is called flat, and can be tilted, puckered or even three-dimensional. Either may be a saddle. One under which a bond of the slab has parted counts apart, as reacted. Reactions, alloying and defects weren't searched for. But for their difference, the energies are of the lower of flat and heaped, and a positive binding is a gain.", "known_errors": "This method missed our own marks against measurements. In r²SCAN+rVV10, dimers' binding on metals had a median error of 47% (0.09 eV; always guessing the measured median gives 34%), too strong in 6 of 14, with the right sign in 10 of 11 changes over 0.1 eV. Lone atoms' binding, nearly all on metals, had a median error of 26% (0.53 eV; always guessing the measured median gives 15%), too strong in 21 of 26, with the right sign in 48 of 62 changes over 0.1 eV. Whether the flat cluster of six is the lower gave the observed wetting in 50 of 59 pairs, and wrongly said 'wets' in 9 and 'does not wet' in 0, while guessing that metals alone are wetted gets 50. No nitride, silica or passivated face was among these. A search of twice the effort from another seed, on 25 random pairs of this sort, ended over 0.1 eV lower for 8 of 129 structures and as much higher for 1 (by at most 1.2 eV, or 11% of that one's binding against free atoms). It found 6 forms that the first hadn't, and missed 3. With a denser mesh (and a metal one layer thicker) or a wider sheet, the binding per atom of 12 clusters of four against free atoms moved by at most 0.09 eV (2%). Heaped less flat moved by at most 0.11 eV (10% of its mean size), but for one case whose new search missed the lowest heap, by 2.0 eV.", "doubts": ["Some of these results are doubtful; see the notes after them."], "energies_eV": {"binding per atom, against lone adatoms": {"PBEsol": 0.82}, "binding of the last atom, against a lone adatom": {"PBEsol": 1.43}, "energy per atom over the bulk metal": {"PBEsol": 0.44}, "binding per atom, against free atoms": {"PBEsol": 5.98}, "binding against two clusters, of 4 and 2 atoms": {"PBEsol": 1.92}, "binding against two clusters, of 3 and 3 atoms": {"PBEsol": 1.65}}, "agreement_on_the_sign": {"binding per atom, against lone adatoms": "all 2 methods agree"}, "structures_in_PBEsol": {"surface_cell_ang": [[12.41, 0.0], [0.0, 12.41]], "flat": {"shape": "planar", "raised_atoms": 0, "distances_between_neighbours_ang": [2.56, 2.56, 2.67, 2.67, 2.67, 2.67, 3.37, 3.37], "each_atom's_nearest_in_the_slab_ang": ["Ta 2.56, Ta 2.70, N 2.81", "Ta 2.56, Ta 2.70, N 2.81", "Ta 2.55, Ta 2.71, N 2.81", "Ta 2.60, Ta 2.62, N 2.97, N 2.97", "Ta 2.55, Ta 2.71, N 2.81", "Ta 2.60, Ta 2.62, N 2.97, N 2.97"], "heights_over_the_clean_slab's_highest_atom_but_H_ang": [2.03, 2.03, 2.03, 2.08, 2.03, 2.08], "largest_move_of_a_slab_atom_but_H_ang": 0.55, "bader_charge_e": -3.19, "atoms'_Hirshfeld_moments_muB": [0.0, 0.0, 0.0, 0.0, 0.0, 0.0], "moment_of_the_cell_muB": 0.0, "work_function_eV": 4.32, "binding_within_the_cluster_lifted_off_and_frozen_eV": 17.34, "binding_of_that_frozen_cluster_to_the_slab_eV": 18.52, "distance_to_its_periodic_image_ang": 5.7, "atoms_from_its_middle_ang": ["Pt -1.68 1.28 -0.02", "Pt -1.68 -1.28 -0.02", "Pt 1.69 1.28 -0.02", "Pt 0.00 3.35 0.03", "Pt 1.69 -1.28 -0.02", "Pt 0.00 -3.35 0.03"], "nearest_slab_atoms_ang": ["Ta 0.00 -1.59 -1.91", "Ta 0.00 1.59 -1.91", "Ta -0.01 4.67 -2.20", "Ta -0.01 -4.67 -2.20", "Ta -3.09 -1.46 -2.31", "Ta -3.09 1.46 -2.31", "Ta 3.11 1.47 -2.31", "Ta 3.11 -1.47 -2.31", "N 1.43 0.00 -2.50", "N -1.42 0.00 -2.50", "N -1.57 -3.11 -2.47", "N -1.57 3.11 -2.47", "N 1.57 3.12 -2.48", "N 1.57 -3.12 -2.48"]}, "heaped": {"shape": "three-dimensional", "raised_atoms": 1, "distances_between_neighbours_ang": [2.58, 2.59, 2.65, 2.66, 2.67, 2.67, 2.68, 2.68, 2.85, 2.93], "each_atom's_nearest_in_the_slab_ang": ["Ta 2.60, Ta 2.62", "Ta 2.56, Ta 2.59", "Ta 2.50, Ta 2.62", "Ta 2.59, Ta 2.63", "Ta 2.42", "Ta 3.52"], "heights_over_the_clean_slab's_highest_atom_but_H_ang": [2.13, 2.13, 2.19, 2.14, 2.27, 3.95], "largest_move_of_a_slab_atom_but_H_ang": 0.87, "bader_charge_e": -2.77, "atoms'_Hirshfeld_moments_muB": [0.0, 0.0, 0.0, 0.0, 0.0, 0.0], "moment_of_the_cell_muB": 0.0, "work_function_eV": 4.41, "binding_within_the_cluster_lifted_off_and_frozen_eV": 20.02, "binding_of_that_frozen_cluster_to_the_slab_eV": 14.33, "distance_to_its_periodic_image_ang": 8.3, "atoms_from_its_middle_ang": ["Pt -0.49 1.58 -0.34", "Pt -2.36 -0.33 -0.34", "Pt -0.36 -2.36 -0.28", "Pt 1.56 -0.52 -0.33", "Pt 2.05 2.02 -0.20", "Pt -0.41 -0.38 1.48"], "nearest_slab_atoms_ang": ["Ta 2.52 2.65 -2.50", "Ta -0.45 -3.52 -2.49", "Ta -0.44 -0.42 -2.03", "Ta -3.63 -0.51 -2.58", "Ta 2.63 -0.53 -2.69", "Ta -0.55 2.70 -2.68", "N 1.08 -2.07 -2.85", "N -2.17 1.21 -2.87", "N 1.09 1.10 -2.88", "N -2.10 -2.12 -2.81", "N 1.04 4.21 -2.48"]}}, "lone_adatom": {"binding_against_the_free_atom_eV": {"PBEsol": 5.16}, "in_PBEsol": {"each_atom's_nearest_in_the_slab_ang": ["Ta 2.57, Ta 2.57, N 2.79, N 2.80"], "heights_over_the_clean_slab's_highest_atom_but_H_ang": [1.87], "largest_move_of_a_slab_atom_but_H_ang": 0.31, "bader_charge_e": -0.76, "atoms'_Hirshfeld_moments_muB": [0.0], "moment_of_the_cell_muB": 0.0, "work_function_eV": 3.7}}, "free_atom's_unpaired_electrons": {"PBEsol": 2.0}, "bulk_metal_cohesive_energy_eV": {"PBEsol": 6.41}, "clean_slab_in_PBEsol": {"work_function_eV": 3.39}, "other_runs": "Those of the lone adatom, the clean slab and the other references are in this pair's record of two atoms, and each smaller cluster's in its own.", "notes_on_the_results": {"doubts": ["With 2 and 4 Pt a reacted structure lies lower in PBEsol, so the intact ones that the energies use are only metastable.", "The program questioned the state or energy of the lone adatom in r²SCAN+rVV10 (unconfirmed_state), the heaped cluster in r²SCAN+rVV10 (unconfirmed_state) and the free atom in PBEsol (fractionally_occupied_shell).", "The clean slab is magnetic in r²SCAN+rVV10, which may be an artefact, and the energies there include whatever of that magnetism the metal quenches."]}, "run_times": ["relaxations with a learned potential, and not DFT, 5 runs (102 atoms): 2 to 37 s each on one shared H100.", "search for a cluster's structures on the learned potential PET-MAD-S v1.6.0 (102 atoms): 657 s on 8 vCPUs (AMD EPYC).", "search for a cluster's structures on the learned potential PET-OMat-S v1.0.0 (102 atoms): 772 s on 8 vCPUs (AMD EPYC).", "PBEsol points of a first look at a cluster, in the DFT code, 11 runs (102 atoms): 147 to 270 s each on 8 vCPUs (AMD EPYC, Intel Xeon).", "PBEsol points of a first look at a cluster (first steps chosen on PET-MAD-S v1.6.0, corrected to them), in the DFT code, 6 runs (102 atoms): 190 to 229 s each on 8 vCPUs (AMD EPYC).", "PBEsol points of a first look at a cluster (first steps chosen on PET-OMat-S v1.0.0, corrected to them), in the DFT code, 7 runs (102 atoms): 169 to 267 s each on 8 vCPUs (AMD EPYC).", "PBEsol points that relax a cluster, in the DFT code, 4 runs (102 atoms): 178 to 319 s each on 8 vCPUs (AMD EPYC).", "PBEsol points that relax a cluster (first steps chosen on PET-OMat-S v1.0.0, corrected to them), in the DFT code, 3 runs (102 atoms): 180 to 545 s each on 8 vCPUs (AMD EPYC).", "PBEsol points that relax a cluster (first steps chosen on PET-MAD-S v1.6.0, corrected to them), in the DFT code, 2 runs (102 atoms): 240 to 400 s each on 8 vCPUs (AMD EPYC, Intel Xeon).", "PBEsol points that relax a cluster, with the search for lower states, in the DFT code, 2 runs (102 atoms): 714 to 984 s each on 32 vCPUs (AMD EPYC).", "PBEsol points that relax a cluster, with the search for lower states (first steps chosen on PET-MAD-S v1.6.0, corrected to them), in the DFT code (102 atoms): 1,003 s on 32 vCPUs (AMD EPYC).", "r²SCAN+rVV10 points that relax a cluster, with the search for lower states, in the DFT code (102 atoms): 6,247 s on 32 vCPUs (AMD EPYC).", "RPBE points that relax a cluster, with the search for lower states, in the DFT code (102 atoms): 2,273 s on 32 vCPUs (AMD EPYC).", "PBEsol single points of a cluster lifted off its slab, with the search for lower states, in the DFT code, 2 runs (6 atoms): 77 to 96 s each on 8 vCPUs (AMD EPYC).", "r²SCAN+rVV10 points that relax a cluster, with the search for lower states (first steps chosen on PET-MAD-S v1.6.0, corrected to them), in the DFT code (102 atoms): 7,720 s on 32 vCPUs (AMD EPYC).", "RPBE points that relax a cluster, with the search for lower states (first steps chosen on PET-MAD-S v1.6.0, corrected to them), in the DFT code (102 atoms): 4,341 s on 32 vCPUs (AMD EPYC)."]}